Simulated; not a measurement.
{"title": "Diffusion of Re through hexagonal NbN, as an interstitial", "series": ["Guests in hexagonal NbN, between the sites", "Re in conducting nitrides, between the sites"], "method": "Plane-wave PAW DFT in our DFT code, in a neutral periodic cell of the ideal crystal, of fixed size, at 0 K, with no zero-point energy or spin–orbit coupling. The learned potential PET-OMat-S 1.0 proposed starting structures, and gives none of the values. r²SCAN relaxed them with quicker settings: a 2×2×2 k-mesh, a smearing of 0.2 eV, coarser grids, larger cores for a host's late metals, and plane waves that fade out around 390 eV. r²SCAN's energies are single points at those structures, on a 6×6×6 mesh (interpolated from a coarser one) with that cutoff at 510 eV and a search for lower electronic and magnetic states, and are extrapolated from a smearing of 0.1 eV to none. PBEsol, RPBE and optB86b-vdW gave single points on the coarse mesh, with spin only where r²SCAN has moments and with those structures stretched to each one's own lattice, and take r²SCAN's correction for the mesh.", "search": "The potential found 18 forms and tried 105 paths between them. r²SCAN then made 27 relaxations, screened the saddles that could matter by single points, and made 21 climbing-image elastic bands, from bent starts. No saddle's vibrations were calculated. The search lets the guest push out a host atom that stays near, but adds no other defect to the ideal crystal. This is diffusion through the perfect lattice, while in a real film grain boundaries are often much faster.", "definitions": "The migration barrier is the highest saddle of the lowest path found on which the guest can travel without end, over the defect's lowest form. The highest saddle over the guest's own element is the solution energy plus the barrier. The guest comes from hexagonal close-packed Re. A relaxation volume is by how much the defect would swell the crystal at a fixed shape (which the bulk modulus also assumes), and directions are on the conventional cell's three axes.", "known_errors": "Interstitials' barriers in compounds haven't been checked against measurements. In tests, a final mesh 1.6 times as dense moved 9 barriers by 0.01 eV on average (0.4% of their size, and 0.03 eV at most), and 21 vacancies' formation energies by 0.03 eV on average (1.4% of their size, and 0.13 eV at most). Cells of twice the size moved 14 barriers by 0.09 eV on average (3.0% of their size, and 0.39 eV at most), and 12 vacancies' formation energies by 0.07 eV on average (2.3% of their size, and 0.29 eV at most). VASP in our DFT code's place moved 7 barriers by 0.01 eV on average (0.3% of their size, and 0.02 eV at most), and 4 vacancies' formation energies by 0.01 eV on average (0.3% of their size, and 0.02 eV at most). The search can miss a lower path or form. Of 53 routes that a test searched again, twice as hard and with other potentials, 4 ended with a saddle or a resting form over 0.1 eV lower, and 2 with one that much higher, by up to 23% of the barrier. ", "host": {"name": "hexagonal NbN", "structure": "WC type", "space_group": "P-6m2 (187)", "r²SCAN lattice constants, Å": [2.953, 2.953, 2.876], "r²SCAN bulk modulus, GPa": 332, "supercell": "128 sites, at least 11.5 Å from their images", "formation energy, eV per atom": {"r²SCAN": -1.33, "PBEsol": -1.33, "RPBE": -0.95, "optB86b-vdW": -1.34}, "r²SCAN mean Bader charges, e": {"Nb": 1.59, "N": -1.59}, "r²SCAN chemical potentials, in eV from the pure elements'": {"Nb-rich": {"Nb": 0.0, "N": -2.66}, "N-rich": {"Nb": -2.66, "N": 0.0}}}, "values": {"migration barrier, eV": {"r²SCAN": 1.67, "PBEsol": 1.59, "RPBE": 1.44, "optB86b-vdW": 1.53}, "solution energy, eV": {"r²SCAN": 12.31, "PBEsol": 12.38, "RPBE": 11.68, "optB86b-vdW": 12.14}, "highest saddle over the guest's own element, eV": {"r²SCAN": 13.98, "PBEsol": 13.97, "RPBE": 13.11, "optB86b-vdW": 13.67}, "directions": "That barrier is for travel within the (0 0 1) plane or any equivalent.", "migration barrier in all three dimensions, eV": {"r²SCAN": 2.24, "PBEsol": 2.07, "RPBE": 2.03, "optB86b-vdW": 2.1}, "agreement": "r²SCAN, PBEsol, RPBE and optB86b-vdW put the migration barrier from 1.44 to 1.67 eV, a spread of 14% of r²SCAN's value."}, "rates": {"about": "Each is log₁₀ of a rate in s⁻¹, as ν exp(−E/kT) with that functional's energy. ν is 4.8 THz, the frequency in a sine-shaped well of the limiting hop's r²SCAN height, length and mass. That leaves out the entropy and the number of equivalent hops, which can add two or more decades, and an error of 0.1 eV is 0.75 decades at 400 °C.", "one interstitial's passages over the highest saddle": {"100 °C": {"r²SCAN": -9.9, "PBEsol": -8.8, "RPBE": -6.7, "optB86b-vdW": -8.0}, "400 °C": {"r²SCAN": 0.1, "PBEsol": 0.8, "RPBE": 1.9, "optB86b-vdW": 1.2}, "800 °C": {"r²SCAN": 4.8, "PBEsol": 5.2, "RPBE": 5.9, "optB86b-vdW": 5.5}}}, "the lowest form, in r²SCAN": {"form": "The guest lies off the sites, 1.34 Å from the nearest.", "guest's nearest atoms' distances, Å": {"N": [1.83, 2.08, 2.09], "Nb": [2.36, 2.36]}, "guest's Bader charge, e": -0.01, "guest's Bader volume, Å³": 13.3, "guest's moment, μB": 0.0, "relaxation volume, Å³": 25.8, "atoms around the guest (x y z from it, Å)": "N 1.75 0.53 0.00; N -1.98 0.62 0.00; N -0.41 -2.05 0.00; Nb -0.46 1.68 1.59; Nb -0.46 1.68 -1.59; Nb 1.28 -1.24 1.58; Nb 1.28 -1.24 -1.58; Nb -1.87 -1.11 1.48; Nb -1.87 -1.11 -1.48; N 1.20 0.65 2.92; N 1.20 0.65 -2.92; N -0.35 3.24 0.00; N 2.69 -1.99 0.00; Nb 2.72 1.50 1.47; Nb 2.72 1.50 -1.47"}, "the highest saddle, in r²SCAN": {"on a hop in which": "the guest moves 1.15 Å", "guest's nearest atoms' distances, Å": {"N": [1.94], "Nb": [2.27, 2.44, 2.44, 2.46]}, "guest's Bader charge, e": -0.4, "guest's Bader volume, Å³": 15.9, "guest's moment, μB": 0.0, "relaxation volume, Å³": 27.3, "atoms around the guest (x y z from it, Å)": "N -0.99 -0.89 -1.41; Nb -1.51 0.88 1.45; Nb -1.29 0.94 -1.84; Nb 0.36 -2.05 1.27; Nb 1.98 0.74 1.26; Nb 1.86 0.71 -1.68; Nb 0.45 -2.06 -1.68; N 0.34 -0.18 2.72; N -1.21 2.49 -0.23; N -2.85 -0.11 -0.08; N 1.85 2.43 -0.22; N -1.16 -2.90 -0.11; N 0.42 -0.10 -3.23; N 3.32 -0.14 -0.22; N 1.84 -2.80 -0.20; Nb -2.63 -1.87 1.23; Nb 0.32 3.24 1.21"}, "path": {"about": "Energies here are r²SCAN's with the quicker settings, over form A, which is the lowest with the final ones. These hops can be repeated without end, and each round advances the guest by 2.56 Å along [1 2 0] on average.", "forms": {"A": {"energy, eV": 0.0, "form": "The guest lies off the sites, 1.34 Å from the nearest."}, "B": {"energy, eV": 0.47, "form": "The guest lies off the sites, 0.92 Å from the nearest. Empty or shared site: N (0.9 Å from the guest). An atom of N (2.0 Å from the guest) lies off the sites, 1.9 Å from an atom of Nb."}, "C": {"energy, eV": 1.29, "form": "The guest is on a site of N, 0.47 Å from its centre. An atom of N (1.9 Å from the guest) lies off the sites, 1.89 Å from an atom of Nb."}}, "hops": [{"from": "A", "to": "B", "in which": "an atom of N moves 1.32 Å", "top, eV": 0.78}, {"from": "B", "to": "C", "in which": "the guest moves 1.15 Å", "top, eV": 1.66}, {"from": "C", "to": "B", "in which": "the guest moves 1.15 Å", "top, eV": 1.66}, {"from": "B", "to": "A", "in which": "an atom of N moves 1.32 Å", "top, eV": 0.78}, {"from": "A", "to": "A", "in which": "the guest moves 0.6 Å", "top, eV": 0.72}, {"from": "A", "to": "A", "in which": "an atom of N moves 0.76 Å", "top, eV": 0.04}]}, "run_times": ["r²SCAN relaxation of the perfect supercell, in our DFT code (128 atoms): 78 s on 16 vCPUs (AMD EPYC).", "r²SCAN single points at the full cutoff, on the fine mesh with a search for lower electronic states, and on the coarse mesh, in our DFT code (128 atoms): 542 s on 16 vCPUs (AMD EPYC).", "single points in PBEsol, RPBE, optB86b-vdW, in our DFT code (128 atoms): 111 s on 8 vCPUs (AMD EPYC).", "relaxations of a reference crystal or molecule in each functional, in our DFT code, 8 runs (1 to 2 atoms): 7 to 19 s each on 8 vCPUs (AMD EPYC).", "a search for forms and paths with the learned potential PET-OMat-S 1.0, which only proposes structures (129 atoms): 1,303 s on 8 vCPUs (Intel Xeon).", "a stretch of the search for the lowest path, which is many r²SCAN relaxations and elastic bands, in our DFT code (129 atoms): 544 s on one H100.", "r²SCAN single points at the full cutoff, on the fine mesh with a search for lower electronic states, and on the coarse mesh, in our DFT code, 4 runs (129 atoms): 36 to 44 s each on one H100.", "single points in PBEsol, RPBE, optB86b-vdW, in our DFT code (129 atoms): 23 s on one H100."]}